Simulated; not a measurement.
{"series": "Thermal ALD on RhAl(110) from Rh(acac)3", "what_changes": "the co-reactant", "about": "These values are gathered from the members' own records, and the series may have further members that aren't given here. A pair of members is compared in the methods that have both. The methods disagree on it if two put it in opposite orders, each by more than any stated margin, and it's otherwise too close to tell if one is within that margin. Signs are counted likewise. A percentage is null where the mean size is within the margin. Agreement between methods doesn't show that they're right.", "quantities": [{"quantity": "the lowest temperature at which the film grows, limited or not, in K", "methods_and_checks": ["Our own mean-field simulations of thermal ALD on one face of the film, every 25 °C from 50 to 650 °C, with rate constants from plane-wave DFT: rev-vdW-DF2's structures and vibrations, and each functional's single points. Doses are 10 Pa of the precursor for 2 s and 100 Pa of each co-reactant for 10 s. optB88-vdW is close kin to rev-vdW-DF2, and RPBE has no dispersion, which can give a molecule a false barrier to landing. The model has only the film's own surface and buries free carbon only where a quantity says so, so it can miss the decomposition that ends a real window. It assumes that by-products never return, so that an uphill cycle can run, that a dose of Si or B limits itself, and that just one layer of a compound film can react in a cycle, and mixes freely. It also assumes that H and a co-reactant's own species don't crowd the precursor's, though in DFT's layers they do. Many windows rest on that, so a note gives rev-vdW-DF2's value with shared crowding where it differs. Each cycle has its own list of steps, whose choice can change a carbon-bearing precursor's growth hundreds of times, and decide whether there is any. A full layer can jam, since a step's products need their whole size in it, which can give a false lack of growth. Growth can be very sensitive to those sizes: making one residue 7% smaller cut one cycle's a hundredfold, and giving fragments that differ only in H their own sizes, in place of one, moved some onsets by over 200 K, in several functionals alike. Growth counts as the film's where it's near its composition, the precursor doesn't go on depositing with its residues, and no one foreign solid stays favoured, with over one atom a nm² of its foreign elements on the face, through all the doses (in unlimited growth, the precursor's) of the last cycle, or of most of the last ones where they swing. One usually is after some dose, so a real film may be impure. Growth doesn't count as self-limited where a longer dose of the precursor, or of a co-reactant with Al or Zn, was found to raise the deposit steeply, to several layers. All four functionals put every checked deposition from a halide, a carbonyl or RuO4 too far uphill, by about half of its enthalpy's mean size, so a lack of growth, or etching, may be false even where they agree. This model missed our pass mark against published processes (70% of each outcome right, and temperatures within 50 K, better than guessing their median and 75% in order). So did an earlier version, whose cases guided its changes. It ran at its own doses, on flat faces, and is fitted to no case, but wasn't built blind to any. Growth counted, self-limited or not, at any temperature that the paper tried, unless one foreign solid stayed favoured. The figures are rev-vdW-DF2's. Its new cases are too few for a pass. Of 6 processes that grew the metal, it grew it in 3, but all of those are just old cases with one more dose. In 6 that grew an oxide or a nitride, it grew no metal, but nothing else either. For 7 precursors, its temperatures of decomposition were a mean 219 K from the published ones (42% of the absolute temperature; +162 K with its sign), or 120 K (23%; +40 K) if their carbon can become graphite, against 85 K for guessing their median. Many of the published ones are only upper bounds, and one is disputed. On the old cases, which are no test of the changes, it grew the metal in 19 of the 24 that did (RPBE in 4, and rev-vdW-DF2 in 2 if every adsorbate crowds every other), and wrongly in 3 of the 11 that didn't. It was off by 78 K (16%; +58 K) in 18 lowest reported temperatures of growth, against 47 K for guessing, and by 267 K (50%; +255 K) in 8 of decomposition, or 126 K (24%; +37 K) with graphite, against 86 K. Temperatures outside 50 to 650 °C count as those ends, and without graphite 9 of the 15 precursors didn't decompose below 650 °C. Most of the processes that grew the metal burn the ligands of Ru, Rh or Ir, and none confirms the model's growth from a chloride, or of a silicide or an aluminide. The model also missed our pass mark on published processes for Co, Cu, Ni, Pt, W and four nitrides, with no silicide or aluminide among them. They were listed beforehand, but the model was then changed after runs on closely related cycles, and a few weren't calculated. In rev-vdW-DF2 it grew the metal in 13 of 15 that did (7 if every adsorbate crowds every other, and 4 in RPBE), though two of those were only a Cu precursor's own decomposition. The count stayed at 13 until more of nitrogen's steps were added, which made it 14, but that came after these results had been seen, so the gain is no test. It grew the metal in just 2 of 12 more that had been set aside as poorer tests. It grew a conducting nitride in 2 of 10 that did, and only from 450 °C. Of 28 that gave an oxide, another nitride or nothing, it wrongly grew the conductor in 11 (4 with that crowding), and nothing in 14. With O₂ or O₃ as the only co-reactant, all 12 processes of Co, Cu, Ni and W really gave oxides, but it gave the metal in 7. It was off by a mean 122 K (23% of the absolute temperature; +89 K with its sign) in 11 lowest reported temperatures of growth, most of all on the nitrides, against 79 K for guessing their median. In 11 temperatures of decomposition, many only bounds and none on Cu or Ni, it was off by 264 K (51%; +264 K), or 135 K (26%; +84 K) with graphite, against 66 K. Those figures count as 650 °C the 2 that didn't grow below that, and the 7 that didn't decompose (1 with graphite)."], "members": [{"member": "Al(C2H5)3", "note": "None up to 923 K in rev-vdW-DF2, r²SCAN+rVV10, optB88-vdW and RPBE. The precursor's carbon has no sink in the model's main runs, so any that stays shuts the face, and limits the growth by assumption. A lack of deposition by the precursor alone, or a window's upper end, is therefore no sign that it's stable. In the other limit, if its carbon can also become graphite with no barrier, which may be too easy, the precursor alone still stops up to 650 °C in rev-vdW-DF2. Other residues, or fragments that don't reach bare C, can still shut the face, so that is no sign of stability either."}, {"member": "Al(CH3)2Cl and then H2", "note": "None up to 923 K in rev-vdW-DF2, r²SCAN+rVV10 and RPBE. The precursor's carbon has no sink in the model's main runs, so any that stays shuts the face, and limits the growth by assumption. A lack of deposition by the precursor alone, or a window's upper end, is therefore no sign that it's stable. In the other limit, if its carbon can also become graphite with no barrier, which may be too easy, the precursor alone still stops up to 650 °C in rev-vdW-DF2. Other residues, or fragments that don't reach bare C, can still shut the face, so that is no sign of stability either.", "optB88-vdW": 848.0}, {"member": "Al(CH3)3", "note": "None up to 923 K in rev-vdW-DF2, r²SCAN+rVV10, optB88-vdW and RPBE. The precursor's carbon has no sink in the model's main runs, so any that stays shuts the face, and limits the growth by assumption. A lack of deposition by the precursor alone, or a window's upper end, is therefore no sign that it's stable. In the other limit, if its carbon can also become graphite with no barrier, which may be too easy, the precursor alone still stops up to 650 °C in rev-vdW-DF2. Other residues, or fragments that don't reach bare C, can still shut the face, so that is no sign of stability either."}, {"member": "Al(CH3)3 and then H2", "note": "None up to 923 K in rev-vdW-DF2, r²SCAN+rVV10, optB88-vdW and RPBE. The precursor's carbon has no sink in the model's main runs, so any that stays shuts the face, and limits the growth by assumption. A lack of deposition by the precursor alone, or a window's upper end, is therefore no sign that it's stable. In the other limit, if its carbon can also become graphite with no barrier, which may be too easy, the precursor alone still stops up to 650 °C in rev-vdW-DF2. Other residues, or fragments that don't reach bare C, can still shut the face, so that is no sign of stability either."}, {"member": "Al(CH3CH(CH2)CH3)3", "note": "None up to 923 K in rev-vdW-DF2, r²SCAN+rVV10, optB88-vdW and RPBE. The precursor's carbon has no sink in the model's main runs, so any that stays shuts the face, and limits the growth by assumption. A lack of deposition by the precursor alone, or a window's upper end, is therefore no sign that it's stable. In the other limit, if its carbon can also become graphite with no barrier, which may be too easy, the precursor alone still stops up to 650 °C in rev-vdW-DF2. Other residues, or fragments that don't reach bare C, can still shut the face, so that is no sign of stability either."}, {"member": "Al(N(CH3)2)3 and then H2", "note": "None up to 923 K in rev-vdW-DF2, r²SCAN+rVV10, optB88-vdW and RPBE. The precursor's carbon has no sink in the model's main runs, so any that stays shuts the face, and limits the growth by assumption. A lack of deposition by the precursor alone, or a window's upper end, is therefore no sign that it's stable. In the other limit, if its carbon can also become graphite with no barrier, which may be too easy, the precursor alone still stops up to 650 °C in rev-vdW-DF2. Other residues, or fragments that don't reach bare C, can still shut the face, so that is no sign of stability either. Growth counts as self-limited at 450 to 525 °C in rev-vdW-DF2, but may not be saturated, since at up to 100 K less the deposit rises steeply with a longer dose."}, {"member": "AlCl3 and then H2", "note": "None up to 923 K in optB88-vdW and RPBE. The cycles already deposit from 723 K in rev-vdW-DF2 (solid Al2O3), 773 K in r²SCAN+rVV10 (solid Al2O3) and 848 K in optB88-vdW (solid Al2O3), and only the favouring of that solid keeps this from counting. How much of it would form wasn't calculated. The precursor's carbon has no sink in the model's main runs, so any that stays shuts the face, and limits the growth by assumption. A lack of deposition by the precursor alone, or a window's upper end, is therefore no sign that it's stable. In the other limit, if its carbon can also become graphite with no barrier, which may be too easy, the precursor alone still stops up to 650 °C in rev-vdW-DF2. Other residues, or fragments that don't reach bare C, can still shut the face, so that is no sign of stability either.", "rev-vdW-DF2": 773.0, "r²SCAN+rVV10": 823.0}, {"member": "AlH(CH3)2", "note": "None up to 923 K in rev-vdW-DF2, r²SCAN+rVV10, optB88-vdW and RPBE. The precursor's carbon has no sink in the model's main runs, so any that stays shuts the face, and limits the growth by assumption. A lack of deposition by the precursor alone, or a window's upper end, is therefore no sign that it's stable. In the other limit, if its carbon can also become graphite with no barrier, which may be too easy, the precursor alone still stops up to 650 °C in rev-vdW-DF2. Other residues, or fragments that don't reach bare C, can still shut the face, so that is no sign of stability either."}, {"member": "AlH3(N(CH3)3)", "note": "None up to 923 K in rev-vdW-DF2, r²SCAN+rVV10, optB88-vdW and RPBE. The precursor's carbon has no sink in the model's main runs, so any that stays shuts the face, and limits the growth by assumption. A lack of deposition by the precursor alone, or a window's upper end, is therefore no sign that it's stable. In the other limit, if its carbon can also become graphite with no barrier, which may be too easy, the precursor alone still stops up to 650 °C in rev-vdW-DF2. Other residues, or fragments that don't reach bare C, can still shut the face, so that is no sign of stability either."}, {"member": "AlI3 and then H2", "note": "None up to 923 K in RPBE. With shared crowding, 873 K. The cycles already deposit from 723 K in rev-vdW-DF2 (solid Al2O3), 773 K in r²SCAN+rVV10 (solid Al2O3) and 848 K in optB88-vdW (solid Al2O3), and only the favouring of that solid keeps this from counting. How much of it would form wasn't calculated. The precursor's carbon has no sink in the model's main runs, so any that stays shuts the face, and limits the growth by assumption. A lack of deposition by the precursor alone, or a window's upper end, is therefore no sign that it's stable. In the other limit, if its carbon can also become graphite with no barrier, which may be too easy, the precursor alone still stops up to 650 °C in rev-vdW-DF2. Other residues, or fragments that don't reach bare C, can still shut the face, so that is no sign of stability either.", "rev-vdW-DF2": 773.0, "r²SCAN+rVV10": 823.0, "optB88-vdW": 923.0}]}, {"quantity": "the width of the film's window of self-limited growth up to 400 °C, in K (25 for each temperature in it)", "methods_and_checks": ["Our own mean-field simulations of thermal ALD on one face of the film, every 25 °C from 50 to 650 °C, with rate constants from plane-wave DFT: rev-vdW-DF2's structures and vibrations, and each functional's single points. Doses are 10 Pa of the precursor for 2 s and 100 Pa of each co-reactant for 10 s. optB88-vdW is close kin to rev-vdW-DF2, and RPBE has no dispersion, which can give a molecule a false barrier to landing. The model has only the film's own surface and buries free carbon only where a quantity says so, so it can miss the decomposition that ends a real window. It assumes that by-products never return, so that an uphill cycle can run, that a dose of Si or B limits itself, and that just one layer of a compound film can react in a cycle, and mixes freely. It also assumes that H and a co-reactant's own species don't crowd the precursor's, though in DFT's layers they do. Many windows rest on that, so a note gives rev-vdW-DF2's value with shared crowding where it differs. Each cycle has its own list of steps, whose choice can change a carbon-bearing precursor's growth hundreds of times, and decide whether there is any. A full layer can jam, since a step's products need their whole size in it, which can give a false lack of growth. Growth can be very sensitive to those sizes: making one residue 7% smaller cut one cycle's a hundredfold, and giving fragments that differ only in H their own sizes, in place of one, moved some onsets by over 200 K, in several functionals alike. Growth counts as the film's where it's near its composition, the precursor doesn't go on depositing with its residues, and no one foreign solid stays favoured, with over one atom a nm² of its foreign elements on the face, through all the doses (in unlimited growth, the precursor's) of the last cycle, or of most of the last ones where they swing. One usually is after some dose, so a real film may be impure. Growth doesn't count as self-limited where a longer dose of the precursor, or of a co-reactant with Al or Zn, was found to raise the deposit steeply, to several layers. All four functionals put every checked deposition from a halide, a carbonyl or RuO4 too far uphill, by about half of its enthalpy's mean size, so a lack of growth, or etching, may be false even where they agree. This model missed our pass mark against published processes (70% of each outcome right, and temperatures within 50 K, better than guessing their median and 75% in order). So did an earlier version, whose cases guided its changes. It ran at its own doses, on flat faces, and is fitted to no case, but wasn't built blind to any. Growth counted, self-limited or not, at any temperature that the paper tried, unless one foreign solid stayed favoured. The figures are rev-vdW-DF2's. Its new cases are too few for a pass. Of 6 processes that grew the metal, it grew it in 3, but all of those are just old cases with one more dose. In 6 that grew an oxide or a nitride, it grew no metal, but nothing else either. For 7 precursors, its temperatures of decomposition were a mean 219 K from the published ones (42% of the absolute temperature; +162 K with its sign), or 120 K (23%; +40 K) if their carbon can become graphite, against 85 K for guessing their median. Many of the published ones are only upper bounds, and one is disputed. On the old cases, which are no test of the changes, it grew the metal in 19 of the 24 that did (RPBE in 4, and rev-vdW-DF2 in 2 if every adsorbate crowds every other), and wrongly in 3 of the 11 that didn't. It was off by 78 K (16%; +58 K) in 18 lowest reported temperatures of growth, against 47 K for guessing, and by 267 K (50%; +255 K) in 8 of decomposition, or 126 K (24%; +37 K) with graphite, against 86 K. Temperatures outside 50 to 650 °C count as those ends, and without graphite 9 of the 15 precursors didn't decompose below 650 °C. Most of the processes that grew the metal burn the ligands of Ru, Rh or Ir, and none confirms the model's growth from a chloride, or of a silicide or an aluminide. The model also missed our pass mark on published processes for Co, Cu, Ni, Pt, W and four nitrides, with no silicide or aluminide among them. They were listed beforehand, but the model was then changed after runs on closely related cycles, and a few weren't calculated. In rev-vdW-DF2 it grew the metal in 13 of 15 that did (7 if every adsorbate crowds every other, and 4 in RPBE), though two of those were only a Cu precursor's own decomposition. The count stayed at 13 until more of nitrogen's steps were added, which made it 14, but that came after these results had been seen, so the gain is no test. It grew the metal in just 2 of 12 more that had been set aside as poorer tests. It grew a conducting nitride in 2 of 10 that did, and only from 450 °C. Of 28 that gave an oxide, another nitride or nothing, it wrongly grew the conductor in 11 (4 with that crowding), and nothing in 14. With O₂ or O₃ as the only co-reactant, all 12 processes of Co, Cu, Ni and W really gave oxides, but it gave the metal in 7. It was off by a mean 122 K (23% of the absolute temperature; +89 K with its sign) in 11 lowest reported temperatures of growth, most of all on the nitrides, against 79 K for guessing their median. In 11 temperatures of decomposition, many only bounds and none on Cu or Ni, it was off by 264 K (51%; +264 K), or 135 K (26%; +84 K) with graphite, against 66 K. Those figures count as 650 °C the 2 that didn't grow below that, and the 7 that didn't decompose (1 with graphite)."], "members": [{"member": "Al(C2H5)3", "note": "The precursor's carbon has no sink in the model's main runs, so any that stays shuts the face, and limits the growth by assumption. A lack of deposition by the precursor alone, or a window's upper end, is therefore no sign that it's stable. In the other limit, if its carbon can also become graphite with no barrier, which may be too easy, the precursor alone still stops up to 650 °C in rev-vdW-DF2. Other residues, or fragments that don't reach bare C, can still shut the face, so that is no sign of stability either.", "rev-vdW-DF2": 0.0, "r²SCAN+rVV10": 0.0, "optB88-vdW": 0.0, "RPBE": 0.0}, {"member": "Al(CH3)2Cl and then H2", "note": "The precursor's carbon has no sink in the model's main runs, so any that stays shuts the face, and limits the growth by assumption. A lack of deposition by the precursor alone, or a window's upper end, is therefore no sign that it's stable. In the other limit, if its carbon can also become graphite with no barrier, which may be too easy, the precursor alone still stops up to 650 °C in rev-vdW-DF2. Other residues, or fragments that don't reach bare C, can still shut the face, so that is no sign of stability either.", "rev-vdW-DF2": 0.0, "r²SCAN+rVV10": 0.0, "optB88-vdW": 0.0, "RPBE": 0.0}, {"member": "Al(CH3)3", "note": "The precursor's carbon has no sink in the model's main runs, so any that stays shuts the face, and limits the growth by assumption. A lack of deposition by the precursor alone, or a window's upper end, is therefore no sign that it's stable. In the other limit, if its carbon can also become graphite with no barrier, which may be too easy, the precursor alone still stops up to 650 °C in rev-vdW-DF2. Other residues, or fragments that don't reach bare C, can still shut the face, so that is no sign of stability either.", "rev-vdW-DF2": 0.0, "r²SCAN+rVV10": 0.0, "optB88-vdW": 0.0, "RPBE": 0.0}, {"member": "Al(CH3)3 and then H2", "note": "The precursor's carbon has no sink in the model's main runs, so any that stays shuts the face, and limits the growth by assumption. A lack of deposition by the precursor alone, or a window's upper end, is therefore no sign that it's stable. In the other limit, if its carbon can also become graphite with no barrier, which may be too easy, the precursor alone still stops up to 650 °C in rev-vdW-DF2. Other residues, or fragments that don't reach bare C, can still shut the face, so that is no sign of stability either.", "rev-vdW-DF2": 0.0, "r²SCAN+rVV10": 0.0, "optB88-vdW": 0.0, "RPBE": 0.0}, {"member": "Al(CH3CH(CH2)CH3)3", "note": "The precursor's carbon has no sink in the model's main runs, so any that stays shuts the face, and limits the growth by assumption. A lack of deposition by the precursor alone, or a window's upper end, is therefore no sign that it's stable. In the other limit, if its carbon can also become graphite with no barrier, which may be too easy, the precursor alone still stops up to 650 °C in rev-vdW-DF2. Other residues, or fragments that don't reach bare C, can still shut the face, so that is no sign of stability either.", "rev-vdW-DF2": 0.0, "r²SCAN+rVV10": 0.0, "optB88-vdW": 0.0, "RPBE": 0.0}, {"member": "Al(N(CH3)2)3 and then H2", "note": "The precursor's carbon has no sink in the model's main runs, so any that stays shuts the face, and limits the growth by assumption. A lack of deposition by the precursor alone, or a window's upper end, is therefore no sign that it's stable. In the other limit, if its carbon can also become graphite with no barrier, which may be too easy, the precursor alone still stops up to 650 °C in rev-vdW-DF2. Other residues, or fragments that don't reach bare C, can still shut the face, so that is no sign of stability either. Growth counts as self-limited at 450 to 525 °C in rev-vdW-DF2, but may not be saturated, since at up to 100 K less the deposit rises steeply with a longer dose.", "rev-vdW-DF2": 0.0, "r²SCAN+rVV10": 0.0, "optB88-vdW": 0.0, "RPBE": 0.0}, {"member": "AlCl3 and then H2", "note": "The precursor's carbon has no sink in the model's main runs, so any that stays shuts the face, and limits the growth by assumption. A lack of deposition by the precursor alone, or a window's upper end, is therefore no sign that it's stable. In the other limit, if its carbon can also become graphite with no barrier, which may be too easy, the precursor alone still stops up to 650 °C in rev-vdW-DF2. Other residues, or fragments that don't reach bare C, can still shut the face, so that is no sign of stability either.", "rev-vdW-DF2": 0.0, "r²SCAN+rVV10": 0.0, "optB88-vdW": 0.0, "RPBE": 0.0}, {"member": "AlH(CH3)2", "note": "The precursor's carbon has no sink in the model's main runs, so any that stays shuts the face, and limits the growth by assumption. A lack of deposition by the precursor alone, or a window's upper end, is therefore no sign that it's stable. In the other limit, if its carbon can also become graphite with no barrier, which may be too easy, the precursor alone still stops up to 650 °C in rev-vdW-DF2. Other residues, or fragments that don't reach bare C, can still shut the face, so that is no sign of stability either.", "rev-vdW-DF2": 0.0, "r²SCAN+rVV10": 0.0, "optB88-vdW": 0.0, "RPBE": 0.0}, {"member": "AlH3(N(CH3)3)", "note": "The precursor's carbon has no sink in the model's main runs, so any that stays shuts the face, and limits the growth by assumption. A lack of deposition by the precursor alone, or a window's upper end, is therefore no sign that it's stable. In the other limit, if its carbon can also become graphite with no barrier, which may be too easy, the precursor alone still stops up to 650 °C in rev-vdW-DF2. Other residues, or fragments that don't reach bare C, can still shut the face, so that is no sign of stability either.", "rev-vdW-DF2": 0.0, "r²SCAN+rVV10": 0.0, "optB88-vdW": 0.0, "RPBE": 0.0}, {"member": "AlI3 and then H2", "note": "The precursor's carbon has no sink in the model's main runs, so any that stays shuts the face, and limits the growth by assumption. A lack of deposition by the precursor alone, or a window's upper end, is therefore no sign that it's stable. In the other limit, if its carbon can also become graphite with no barrier, which may be too easy, the precursor alone still stops up to 650 °C in rev-vdW-DF2. Other residues, or fragments that don't reach bare C, can still shut the face, so that is no sign of stability either.", "rev-vdW-DF2": 0.0, "r²SCAN+rVV10": 0.0, "optB88-vdW": 0.0, "RPBE": 0.0}], "agreement": {"margin": 25.0, "all methods but RPBE": {"on_each_member's_sign": {"agree": 0, "disagree": 0, "too_close_to_tell": 10}, "on_each_pair's_order": {"agree": 0, "disagree": 0, "too_close_to_tell": 45}}, "all methods": {"on_each_member's_sign": {"agree": 0, "disagree": 0, "too_close_to_tell": 10}, "on_each_pair's_order": {"agree": 0, "disagree": 0, "too_close_to_tell": 45}}, "r²SCAN+rVV10 against rev-vdW-DF2": {"on_each_member's_sign": {"agree": 0, "disagree": 0, "too_close_to_tell": 10}, "on_each_pair's_order": {"agree": 0, "disagree": 0, "too_close_to_tell": 45}, "mean_difference": 0.0, "mean_absolute_difference_as_percent_of_the_mean_size": null, "mean_absolute_difference_in_changes_between_members_as_percent_of_their_mean_size": null}, "optB88-vdW against rev-vdW-DF2": {"on_each_member's_sign": {"agree": 0, "disagree": 0, "too_close_to_tell": 10}, "on_each_pair's_order": {"agree": 0, "disagree": 0, "too_close_to_tell": 45}, "mean_difference": 0.0, "mean_absolute_difference_as_percent_of_the_mean_size": null, "mean_absolute_difference_in_changes_between_members_as_percent_of_their_mean_size": null}, "RPBE against rev-vdW-DF2": {"on_each_member's_sign": {"agree": 0, "disagree": 0, "too_close_to_tell": 10}, "on_each_pair's_order": {"agree": 0, "disagree": 0, "too_close_to_tell": 45}, "mean_difference": 0.0, "mean_absolute_difference_as_percent_of_the_mean_size": null, "mean_absolute_difference_in_changes_between_members_as_percent_of_their_mean_size": null}}}]}